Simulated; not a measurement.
{"formula": "CsPo2O6", "space_group": "Fd-3m", "property": "Bader charges", "method": {"name": "r²SCAN, with Bader's analysis of the density", "program": "our DFT code", "known_error": "In our tests on over 100 crystals, our DFT code's and VASP's mean charges of an element differed by 0.01 e in the median, and by about 0.3 e at most, in perchlorates, where our DFT code's match a calculation with all the electrons."}, "notes": ["A Bader charge is not an oxidation state: in a salt it's usually smaller, and in an alloy it also counts how the atoms share the space.", "Our own script averages the atoms' charges, and gives any maximum of the density on a bond between two like atoms of a non-metal or metalloid to those atoms.", "Electrons between the atoms, as in an electride, count as an atom's unless the density has a maximum there.", "The values leave out spin–orbit coupling.", "The remaining notes are on the crystal's structure and ground state.", "Nearly all the compounds of Po from which the hull is built are copies of like elements' compounds, so a missing competing phase is likelier than usual."], "caution": "The crystal's structure or ground state is in some doubt; see the notes after the results.", "structure": {"origin_choice": 2, "cell": {"a": 10.929}, "sites": [["Cs", "8a", 0.125, 0.125, 0.125], ["Po", "16d", 0.5, 0.5, 0.5], ["O", "48f", 0.4301, 0.125, 0.125]], "relaxed_in": "r²SCAN", "starting_structure": "a guess, made by putting other elements into another crystal's structure, with its cell estimated from like compounds, by learned potentials and a fit to DFT's volumes"}, "values": {"mean_charges_e": {"Cs": 0.92, "Po": 2.91, "O": -1.12}, "mean_basin_volumes_Å3": {"Cs": 39.7, "Po": 12.6, "O": 16.4}}, "ground_state": {"method": "r²SCAN", "program": "our DFT code", "energy_above_hull_meV_per_atom": 31, "magnetic_order": "none"}, "notes_on_the_results": {"notes": ["The remaining notes are on the crystal's structure and ground state.", "The crystal's relaxation began in space group R-3m with 18 atoms in the primitive cell, and ended within 0.03 Å of the higher symmetry of space group Fd-3m.", "The ground state's bands, in r²SCAN, touch or overlap only slightly, and that functional can close a real gap."]}, "run_times": {"this_property": ["Our DFT code, r²SCAN single point with Bader charges (18 atoms, 5×5×5 k-mesh): 10 s on 4 vCPUs (AMD EPYC)."]}}